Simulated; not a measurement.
{"property": "local vibrational modes of a defect", "host": "diamond", "formula": "C", "defect": "Mg on a site of C paired with N on a site of C", "symbol": "Mg_C–N_C", "charge": "0", "space_group_of_the_host": "Fd-3m", "series": ["Local modes of N on a site of C paired with another defect, in diamond", "Local modes of Mg_C–N_C in diamond, by charge", "Local modes of Mg_C–N_C(0) across hosts"], "method": "Every value is calculated by DFT, and not measured, in the plane-wave PAW program VASP 6.6.1, and is in the meta-GGA r²SCAN unless it's under another method's name. The cell has 96 sites, on the lattice of r²SCAN in our DFT code, with one mean-value k-point, a cutoff of 500 eV and the PAW files C_GW_new, Mg and N_GW_new. Each run began with a rough one in PBEsol. The form and spin that it starts from were the lowest at this charge in HSE06, in a search of many sites, shapes and spins in our DFT code, on an earlier build, in which this charge is stable for some Fermi levels. That leaves out states whose carrier spreads into the host's bands. Such a search misses a lower form in about 4% of cases. r²SCAN relaxed that start, and moved the light atom (N#1) by ±0.02 Å along three axes. The other force constants began as the perfect supercell's in r²SCAN, with guessed springs for new bonds. Those that a local mode needs were then calculated, by further moves along it, until at least 95% of it lay along calculated moves. That analysis is by our own code. To compare methods, the screened hybrid HSE06 and the GGAs PBEsol and RPBE were each set to relax the defect in that cell, and to move one light atom there along its stiffest axis. All keep that one lattice. Each method's own would change its values. There is no dispersion term, spin–orbit coupling, temperature or zero-point expansion of the lattice.", "lab_check": "For modes of heavier atoms, r²SCAN passed a check against 45 measured lines in semiconductors, with none in an oxide. It found no mode for one. Its harmonic values of the rest were 2.0% off on average and 9% at worst, and its changes between defects in one host were 8% off, with the right sign in 269 of the 270 that were over 3%. HSE06 was about 2% off, and PBEsol and RPBE 3 to 4% too low. Over both H and heavier atoms, 45 isotope shifts were 4.6% off. Most of the measured lines were read in abstracts, reviews and tables, and no mode in a gap of the host's bands was among them.", "known_error": "In 95 defects in oxides, nitrides and other crystals with wide gaps, a cell of about twice this size changed local modes by 0.5% on average and 2.6% at most, but for one that relaxed otherwise. A 2×2×2 k-mesh changed those of about 120 defects by 0.2% on average and 3% at most. Harder PAW files at 950 eV changed 115 defects' modes by 0.5% on average and 7% at most. Moving every atom changed three defects' by at most 0.2%. A mode near a band's edge can count as local in one cell and not in another, and one can be missed if it's weakly localised, above all in a gap, or if it lies mostly on a displaced neighbour. Under 1,000 cm⁻¹ HSE06's values, which come from its forces, are now and then rough. ", "definitions": "A local mode here lies outside the perfect crystal's phonon bands (over 1% above their top, or in a gap and 2.5% clear of them), and has at least 30% of its kinetic energy on the light atoms and their neighbours. The defect's other atoms may have modes of their own, which are given apart, and only where they were calculated and lie over 2% above the bands. The point group is that of the atoms within about 3 Å of the defect, to 0.05 Å. Modes that it makes degenerate are given as one, at their mean, since the cell's shape and its k-points can split them, and can lower the point group too. Wavenumbers are harmonic unless they're called anharmonic, and are for each element's commonest isotope. Whether a mode shows in infrared absorption or Raman scattering isn't calculated. A light atom's force constants and own wavenumbers are with every other atom held, along its three principal axes, and aren't lines of a spectrum. Its quartiles are those of the wavenumbers among which its kinetic energy along that axis is shared once all atoms move. Inside the host's bands these are rough, since they rest mostly on the perfect crystal's force constants, and are no sharp lines. A small v is a vacancy.", "notes": ["In its shape's description a list of an atom's neighbours stops at twelve, so more can lie within its range of lengths."], "structure_in_r²SCAN": {"shape": "One Mg lies on a 4-fold site of C, with 1 N at 1.80 Å and 11 C at 1.83 to 2.57 Å. One N lies 0.30 Å from a 4-fold site of C, with 3 C at 1.48 to 1.49 Å and 1 Mg at 1.80 Å. Those two atoms are 1.80 Å apart.", "point_group": "Cs, but within 0.15 Å of C3v", "atoms_Å": {"N#1": "0.000 0.000 0.000", "C#2": "-1.020 -0.755 -0.756", "C#3": "0.760 -0.757 1.025", "C#4": "0.760 1.027 -0.758", "Mg#5": "-1.006 1.051 1.052", "C#6": "0.008 2.154 2.146"}, "largest_force_left_eV/Å": 0.007}, "electrons_in_r²SCAN": {"net_spin_μB": 1, "moments_in_the_atoms'_spheres_μB": {"Mg#5": 0.06, "C#6": 0.33}, "least_gap_within_one_spin_at_the_k_point_eV": 0.34, "energies_of_other_net_spins_above_it_unrelaxed_eV": {"3 μB": 3.8}}, "top_of_the_host's_phonon_bands_in_r²SCAN": "1349 cm⁻¹, from the force constants of a perfect cell of 216 sites.", "local_modes": "In r²SCAN none was found about N#1, whose motion is shared among the host's own modes, or only weakly localised.", "light_atoms_in_r²SCAN": [{"atom": "N#1", "neighbours_Å": {"C#2": 1.478, "C#3": 1.484, "C#4": 1.486, "Mg#5": 1.796}, "principal_axes": [{"axis": "-0.47 0.62 0.62", "force_constant_eV/Å²": 48.3, "own_wavenumber_cm⁻¹": 969, "quartiles_cm⁻¹": [780, 1040, 1120]}, {"axis": "0.88 0.25 0.41", "force_constant_eV/Å²": 43.2, "own_wavenumber_cm⁻¹": 916, "quartiles_cm⁻¹": [650, 860, 1130]}, {"axis": "-0.10 -0.74 0.67", "force_constant_eV/Å²": 41.4, "own_wavenumber_cm⁻¹": 897, "quartiles_cm⁻¹": [650, 880, 1090]}]}], "own_wavenumber_of_N#1_along_its_stiffest_axis": {"by_method_cm⁻¹": {"r²SCAN": 969, "HSE06": 967, "PBEsol": 939, "RPBE": 946}, "methods'_range_as_%_of_their_mean": 3.1}, "bonds_by_method_Å": {"mean from N#1 to C#2, C#3 and C#4": {"r²SCAN": 1.482, "HSE06": 1.479, "PBEsol": 1.48, "RPBE": 1.483}}, "host_crystal": {"primitive_cell_Å": ["0.0000 1.7799 -1.7799", "-1.7799 -1.7799 0.0000", "0.0000 1.7799 1.7799"], "supercell_matrices": {"96 sites": [[2, 4, 4], [0, 4, 1], [-2, 0, 3]]}}, "run_times": ["r²SCAN relaxation, force constants and local modes, in VASP, in the small cell (96 atoms): 1,687 s on 16 vCPUs (AMD EPYC).", "HSE06 relaxation and displacements, in VASP, in the small cell (96 atoms): 1,186 s on 32 vCPUs (AMD EPYC).", "PBEsol relaxation and displacements, in VASP, in the small cell (96 atoms): 556 s on 16 vCPUs (AMD EPYC).", "RPBE relaxation and displacements, in VASP, in the small cell (96 atoms): 338 s on 16 vCPUs (AMD EPYC).", "r²SCAN single point at another spin, in VASP, in the small cell (96 atoms): 178 s on 16 vCPUs (Intel Xeon)."]}